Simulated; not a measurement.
{"series": "Paramagnetic Ag on a site of a group-IV crystal, at the charge -1, with S = 1", "what_changes": "the host or the site, and with them perhaps the atom that holds the spin", "about": "These values are gathered from the members' own records, and the series may have further members that aren't given here. A pair of members is compared in the methods that have both. The methods disagree on it if two put it in opposite orders, each by more than any stated margin, and it's otherwise too close to tell if one is within that margin. Signs are counted likewise. A percentage is null where the mean size is within the margin. Agreement between methods doesn't show that they're right.", "quantities": [{"quantity": "the isotropic hyperfine coupling of ¹⁰⁷Ag, in MHz", "methods_and_checks": ["These are calculated by DFT in VASP, in HSE06, a dielectric-dependent PBE0, r²SCAN and PBEsol, all at HSE06's static structure, with no spin–orbit coupling. Even in the hybrids, a small isotropic part can be off by tens of per cent or more for that reason, as each record's tests on radicals show. Each cell has one k-point. For the same spin density a coupling goes as 1/S. Against measured couplings, HSE06's median error in size was 7% for nuclei other than transition-metal guests' own, which passed our check, and 39% for those, which missed it: d³ and d⁵ ions were too small, and the d⁷ and d⁸ ions of Co, Ni and Cu too large."], "members": [{"member": "Ag_C(-1) in diamond", "note": "another state is close", "HSE06": 49.0, "DD-PBE0": 42.5, "r²SCAN": 52.3, "PBEsol": 20.8}, {"member": "Ag_Ge(-1) in germanium", "note": "another state is close; its one k-point may be rough", "HSE06": 14.5, "DD-PBE0": 7.93, "r²SCAN": 14.7, "PBEsol": 2.96}, {"member": "Ag_Si(-1) in 3C-SiC", "note": "another state is close; its own record has a further note", "HSE06": 45.4, "DD-PBE0": 37.4, "r²SCAN": 39.7, "PBEsol": 17.7}, {"member": "Ag_Si(-1) in 4H-SiC", "note": "on the hexagonal site of Si; another state is close", "HSE06": 45.6, "DD-PBE0": 37.2, "r²SCAN": 40.1, "PBEsol": 18.1}, {"member": "Ag_Si(-1) in SiGe, ordered as zinc blende (the real alloy is random)", "note": "another state is close; its one k-point may be rough"}, {"member": "Ag_Si(-1) in silicon", "note": "another state is close; its own record has a further note. The energy changes little in HSE06 as the spin is shared otherwise among its atoms, so a real centre may share it otherwise, or show an average.", "HSE06": 16.8, "DD-PBE0": 11.5, "r²SCAN": 19.3, "PBEsol": 3.48}]}, {"quantity": "the net spin in the space that is nearer to the guest than to any other atom, in electrons", "methods_and_checks": ["These are calculated by DFT in VASP, in HSE06, a dielectric-dependent PBE0, r²SCAN and PBEsol, all at HSE06's static structure, with no spin–orbit coupling. Even in the hybrids, a small isotropic part can be off by tens of per cent or more for that reason, as each record's tests on radicals show. Each cell has one k-point. For the same spin density a coupling goes as 1/S. Against measured couplings, HSE06's median error in size was 7% for nuclei other than transition-metal guests' own, which passed our check, and 39% for those, which missed it: d³ and d⁵ ions were too small, and the d⁷ and d⁸ ions of Co, Ni and Cu too large."], "members": [{"member": "Ag_C(-1) in diamond", "note": "another state is close", "HSE06": 0.405, "DD-PBE0": 0.404, "r²SCAN": 0.389, "PBEsol": 0.395}, {"member": "Ag_Ge(-1) in germanium", "note": "another state is close; its one k-point may be rough", "HSE06": 0.266, "DD-PBE0": 0.234, "r²SCAN": 0.25, "PBEsol": 0.211}, {"member": "Ag_Si(-1) in 3C-SiC", "note": "another state is close; its own record has a further note", "HSE06": 0.338, "DD-PBE0": 0.338, "r²SCAN": 0.329, "PBEsol": 0.318}, {"member": "Ag_Si(-1) in 4H-SiC", "note": "on the hexagonal site of Si; another state is close", "HSE06": 0.346, "DD-PBE0": 0.349, "r²SCAN": 0.343, "PBEsol": 0.343}, {"member": "Ag_Si(-1) in SiGe, ordered as zinc blende (the real alloy is random)", "note": "another state is close; its one k-point may be rough", "HSE06": 0.291, "DD-PBE0": 0.274, "r²SCAN": 0.277, "PBEsol": 0.249}, {"member": "Ag_Si(-1) in silicon", "note": "another state is close; its own record has a further note. The energy changes little in HSE06 as the spin is shared otherwise among its atoms, so a real centre may share it otherwise, or show an average.", "HSE06": 0.319, "DD-PBE0": 0.305, "r²SCAN": 0.304, "PBEsol": 0.279}], "agreement": {"margin": 0.02, "all methods": {"on_each_member's_sign": {"agree": 6, "disagree": 0}, "on_each_pair's_order": {"agree": 13, "disagree": 0, "too_close_to_tell": 2}}, "DD-PBE0 against HSE06": {"on_each_member's_sign": {"agree": 6, "disagree": 0}, "on_each_pair's_order": {"agree": 13, "disagree": 0, "too_close_to_tell": 2}, "mean_difference": -0.0102, "mean_absolute_difference_as_percent_of_the_mean_size": 3.4, "mean_absolute_difference_in_changes_between_members_as_percent_of_their_mean_size": 27.2}, "r²SCAN against HSE06": {"on_each_member's_sign": {"agree": 6, "disagree": 0}, "on_each_pair's_order": {"agree": 13, "disagree": 0, "too_close_to_tell": 2}, "mean_difference": -0.0122, "mean_absolute_difference_as_percent_of_the_mean_size": 3.7, "mean_absolute_difference_in_changes_between_members_as_percent_of_their_mean_size": 9.9}, "PBEsol against HSE06": {"on_each_member's_sign": {"agree": 6, "disagree": 0}, "on_each_pair's_order": {"agree": 13, "disagree": 0, "too_close_to_tell": 2}, "mean_difference": -0.0283, "mean_absolute_difference_as_percent_of_the_mean_size": 8.7, "mean_absolute_difference_in_changes_between_members_as_percent_of_their_mean_size": 42.8}}}]}